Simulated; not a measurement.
{"formula": "Mn3Ni12In", "space_group": "P4/mmm", "property": "magnetic ground state among collinear orders", "method": {"name": "r²SCAN", "program": "dft", "known_error": "On metals of V to Ni other than oxides and halides in our tests, it told rightly whether a magnet has a net moment or is an antiferromagnet in 82 of 96, made strong magnets' net moments 14% too large on average, and gave moments to 13 of 22 that have no magnetic order. Its competing phases and elements may have used any of our builds. Put on one zero, their energies agreed within 0.13 meV per atom in nine of ten, but about one magnetic run in fifty ended in another state."}, "notes": ["The moments are spins alone, and a site's is that within a sphere whose radius is about 0.4 of its atom's shortest bond.", "A label such as Mn1 counts that element's sites, in the structure's order.", "Moments that are too large can reverse the polarisation's sign, as they do in iron.", "In our tests r²SCAN made most magnetic metals' net moments too large, a few by over half. A weak moment can be several times too large, and even a large one may not be real."], "caution": "Some of these results are doubtful; see the notes after them.", "values": {"magnetic_order": "ferromagnetic", "kind_of_order_is_decided_in_this_method": false, "net_moment_μB_per_formula_unit": 17.53, "magnetisation_T": 1.11, "site_moments_μB": {"Mn1": 3.55, "Mn2": 3.54, "Ni1": 0.77, "Ni2": 0.3, "Ni3": 0.72, "Ni4": 0.76, "Ni5": 0.55, "In": -0.03}, "spin_polarisation_at_fermi_level_percent": -35, "list_of_orders": [{"order": "parallel spins", "energy_meV_per_magnetic_atom": 0}, {"order": "spins opposed in none of the Mn1–Mn2 pairs at 3.50 Å, none of the Mn1–Mn1 pairs at 3.59 Å and all of the Mn2–Mn2 pairs at 7.32 Å", "energy_meV_per_magnetic_atom": 3.6}, {"order": "spins opposed in none of the Mn1–Mn2 pairs at 3.50 Å, 1/4 of the Mn1–Mn1 pairs at 3.59 Å and none of the Mn2–Mn2 pairs at 7.32 Å", "energy_meV_per_magnetic_atom": 43}, {"order": "spins opposed in all of the Mn1–Mn2 pairs at 3.50 Å, none of the Mn1–Mn1 pairs at 3.59 Å and none of the Mn2–Mn2 pairs at 7.32 Å", "energy_meV_per_magnetic_atom": 56}]}, "structure": {"cell": {"a": 3.593, "c": 14.309}, "sites": [["Mn", "1a", 0, 0, 0], ["Mn", "2g", 0, 0, 0.2443], ["Ni", "1c", 0.5, 0.5, 0], ["Ni", "1d", 0.5, 0.5, 0.5], ["Ni", "2h", 0.5, 0.5, 0.2451], ["Ni", "4i", 0, 0.5, 0.1221], ["Ni", "4i", 0, 0.5, 0.3658], ["In", "1b", 0, 0, 0.5]], "relaxed_in": "r²SCAN", "starting_structure": "a guess, made by putting other elements into a known structure and scaling its cell"}, "ground_state": {"method": "r²SCAN", "program": "dft", "energy_above_hull_meV_per_atom": 24}, "notes_on_the_results": {"notes": ["By their coarse meshes of k-points, the list's energies can be several meV off.", "The polarisation is averaged over about 0.1 eV, and is negative since it favours the minority spin.", "The magnetic order is undecided, since the lowest states are too close to rank with confidence. One of them has opposed spins and no net moment, and the values are for another.", "This is the lowest state found from 15 collinear starts. The list's distances and energies, per magnetic atom, are from rougher runs with fewer k-points, on the structure relaxed from parallel spins. With the full k-points, and relaxed only where that promised a gain, the best other state lies 3.3 meV per magnetic atom higher. The list leaves out further states, from +65 up. The atoms that count as magnetic here are all of the Mn and 11/12 of the Ni."]}}